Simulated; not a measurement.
{"material": "amorphous Si₇₄Y₂₁Ti₅ oxide", "family": "silicate, aluminate and oxynitride glasses", "design": {"Al": 0, "Mg": 0, "Sr": 0, "La": 0, "Y": 21, "Sc": 0, "Ta": 0, "Ti": 5, "nitrogen": 0}, "nominal_atomic_percent": {"Si": 25.56, "Y": 7.25, "Ti": 1.73, "O": 65.46}, "method": "One small cell of this glass, which a learned potential quenched from the melt. r²SCAN in the DFT code relaxed the atoms without spin, in a cell whose volume the potential had set, and HSE06 was run on the result. A gap lies between a cell's highest filled and lowest empty levels at Γ, so tail and defect states count. The formation energy is from the elements' crystals and O₂ and N₂ molecules, with no correction. The quench is many orders of magnitude faster than any real melt's, and the glass has no hydrogen or pores, so a deposited film may be denser or lighter. This composition may crystallise or unmix when it is really melted.", "check_against_measurements": "None of these values has been checked against measurements.", "atoms_in_the_cell": {"O": 53, "Si": 21, "Ti": 1, "Y": 6}, "shows_crystalline_order": false, "formation_energy_ev_per_atom": -3.091, "r2scan_gap_ev": 3.995, "hse06_gap_ev": 5.324, "relaxation": {"converged": true, "steps": 9, "energy_change_ev": -0.098, "largest_force_left_ev_per_angstrom": 0.023}, "structure_from_the_learned_potential": {"cubic_cell_side_angstrom": 10.59, "positions_angstrom": {"O": [[7.062, 5.979, 8.392], [0.275, 4.158, 5.892], [2.423, 0.666, 5.728], [7.029, 9.011, 7.829], [4.224, 1.152, 0.814], [2.236, 7.264, 6.564], [7.611, 5.136, 6.131], [6.418, 2.168, 10.262], [3.595, 9.234, 4.713], [3.533, 6.578, 4.345], [10.487, 1.09, 1.49], [1.861, 7.546, 2.372], [10.03, 7.257, 6.432], [1.266, 2.205, 7.359], [7.091, 3.294, 4.369], [5.314, 4.315, 7.302], [2.426, 0.109, 8.436], [2.223, 8.757, 10.364], [9.06, 3.193, 1.924], [5.717, 7.268, 5.61], [0.99, 2.316, 10.07], [8.997, 1.651, 9.806], [5.751, 5.414, 0.043], [1.231, 5.345, 3.719], [5.793, 0.911, 3.823], [3.9, 2.026, 7.473], [0.321, 10.368, 10.035], [8.33, 4.14, 10.327], [2.652, 4.468, 10.109], [0.257, 4.615, 0.466], [0.696, 4.447, 8.444], [4.636, 2.941, 5.156], [6.848, 5.932, 3.71], [5.405, 10.443, 9.325], [0.925, 9.151, 5.321], [7.79, 7.33, 10.482], [0.345, 2.855, 3.596], [10.551, 7.459, 0.277], [0.747, 8.778, 8.034], [3.169, 5.482, 1.885], [8.956, 5.899, 1.651], [6.387, 10.475, 1.237], [4.394, 8.82, 7.353], [5.398, 7.768, 9.513], [9.081, 8.684, 1.872], [7.765, 8.313, 4.562], [5.728, 8.463, 3.059], [8.974, 0.953, 3.527], [2.797, 4.236, 6.67], [5.159, 3.2, 2.617], [7.569, 3.272, 8.103], [2.028, 10.398, 3.134], [9.227, 4.843, 4.106]], "Si": [[2.155, 10.025, 4.716], [0.81, 8.047, 6.569], [2.5, 6.235, 3.177], [4.182, 3.387, 6.615], [5.681, 2.544, 3.96], [9.843, 2.01, 2.738], [0.151, 4.328, 4.309], [1.28, 3.798, 7.064], [9.058, 7.36, 0.9], [1.522, 9.59, 9.168], [6.418, 7.463, 4.129], [7.682, 4.775, 4.502], [5.613, 0.733, 0.08], [10.432, 1.267, 10.444], [9.28, 4.48, 0.994], [5.558, 9.053, 8.474], [6.873, 4.611, 7.502], [7.81, 2.767, 9.64], [6.469, 6.6, 9.856], [1.18, 3.895, 9.895], [2.523, 1.179, 7.253]], "Ti": [[3.879, 7.768, 5.845]], "Y": [[4.466, 3.905, 0.816], [7.956, 7.554, 6.661], [0.692, 9.29, 1.641], [4.413, 10.288, 2.623], [7.633, 9.972, 3.011], [2.008, 6.6, 0.31]]}}, "structure_relaxed_by_dft": {"cubic_cell_side_angstrom": 10.59, "positions_angstrom": {"O": [[7.036, 5.988, 8.375], [0.258, 4.182, 5.882], [2.433, 0.669, 5.747], [7.029, 8.987, 7.84], [4.246, 1.182, 0.82], [2.252, 7.215, 6.581], [7.605, 5.119, 6.133], [6.442, 2.133, 10.278], [3.589, 9.225, 4.743], [3.529, 6.586, 4.333], [10.514, 1.119, 1.469], [1.858, 7.538, 2.355], [10.057, 7.252, 6.485], [1.264, 2.222, 7.35], [7.112, 3.248, 4.382], [5.297, 4.323, 7.287], [2.435, 0.146, 8.464], [2.245, 8.837, 10.427], [9.065, 3.197, 1.89], [5.713, 7.263, 5.624], [1.008, 2.342, 10.043], [9.014, 1.685, 9.801], [5.756, 5.392, 0.04], [1.208, 5.369, 3.701], [5.797, 0.906, 3.808], [3.895, 2.05, 7.481], [0.309, 10.387, 10.021], [8.302, 4.159, 10.313], [2.653, 4.485, 10.099], [0.241, 4.647, 0.408], [0.709, 4.481, 8.408], [4.632, 2.929, 5.137], [6.81, 5.894, 3.72], [5.382, 10.433, 9.328], [0.945, 9.137, 5.373], [7.799, 7.319, 10.469], [0.332, 2.868, 3.594], [10.556, 7.483, 0.255], [0.822, 8.74, 8.081], [3.144, 5.462, 1.882], [8.964, 5.913, 1.641], [6.362, 10.431, 1.243], [4.385, 8.773, 7.388], [5.405, 7.772, 9.551], [9.085, 8.684, 1.869], [7.762, 8.263, 4.549], [5.722, 8.438, 3.057], [8.984, 0.948, 3.48], [2.788, 4.226, 6.61], [5.199, 3.215, 2.617], [7.533, 3.269, 8.112], [2.017, 10.387, 3.176], [9.206, 4.849, 4.09]], "Si": [[2.154, 10.017, 4.754], [0.844, 8.016, 6.606], [2.503, 6.233, 3.174], [4.179, 3.386, 6.593], [5.69, 2.535, 3.954], [9.845, 2.024, 2.719], [0.138, 4.343, 4.295], [1.276, 3.811, 7.034], [9.066, 7.371, 0.886], [1.542, 9.62, 9.194], [6.395, 7.437, 4.138], [7.66, 4.754, 4.507], [5.614, 0.709, 0.088], [10.448, 1.294, 10.427], [9.275, 4.499, 0.965], [5.562, 9.039, 8.485], [6.859, 4.613, 7.501], [7.798, 2.77, 9.64], [6.466, 6.586, 9.861], [1.182, 3.926, 9.855], [2.525, 1.204, 7.264]], "Ti": [[3.879, 7.761, 5.855]], "Y": [[4.447, 3.894, 0.838], [7.962, 7.54, 6.669], [0.69, 9.299, 1.647], [4.418, 10.274, 2.626], [7.612, 9.955, 3.04], [2.017, 6.62, 0.3]]}}, "run_times": ["a learned potential's quench at 7 K/ps in LAMMPS, 4 melts to a run, 4 runs (397 to 402 atoms): 3,854 to 4,316 s each on 4 vCPUs (AMD EPYC).", "a learned potential's quench of 6 small cells in LAMMPS (81 atoms): 173 s on 4 vCPUs (AMD EPYC).", "r²SCAN relaxation, 6 runs (81 atoms): 55 to 154 s each on 16 vCPUs (Intel Xeon).", "r²SCAN single point, 6 runs (81 atoms): 10 to 17 s each on 16 vCPUs (Intel Xeon).", "HSE06 single point, 6 runs (81 atoms): 26 to 38 s each on 16 vCPUs (Intel Xeon)."]}